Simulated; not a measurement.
{"series": "Wet etching by F⁻, with 3 further water molecules: MCl₂(H₂O)–NHM(OH)₂(H₂O)", "what_changes": "the element M", "about": "These values are gathered from the members' own records, and the series may have further members that aren't given here. A pair of members is compared in the methods that have both. The methods disagree on it if two put it in opposite orders, each by more than any stated margin, and it's otherwise too close to tell if one is within that margin. Signs are counted likewise. A percentage is null where the mean size is within the margin. Agreement between methods doesn't show that they're right.", "quantities": [{"quantity": "the free-energy barrier at 25 °C, in kJ/mol, as the largest rise from the separate reactants, their complex or an intermediate", "methods_and_checks": ["Each cluster is a free molecule, whose name gives the bond that breaks after a dash, or as atoms 1 and 2 of its SMILES, and one step's rate isn't a film's etch rate. The functionals' values are def2-TZVPD single points by PySCF 2.15.1, in SMD water unless another continuum is named, on B3LYP-D4's structures, which a learned potential proposed, and with B3LYP-D4's vibrations. Any CCSD(T) is Psi4 1.11's DLPNO, with MP2's correction to the basis limit and ωB97M-V's solvation. The separate reactants are the cluster alone, and the etchant with its waters, each at 1 mol/L but for water, which is pure. Every method's barrier is along the path whose top is the lowest found by ωB97M-V, though it may start from a minimum beside that path, and every method's highest free energy is on that same path, which needn't be the lowest by the other methods. These calculations missed their check against measurements. ωB97M-V's barriers are 13 kJ/mol (17%) off on average for molecules in water, and order 49 of 53 clearly different pairs rightly, but its differences are about as far off as the measured ones are large. Against films' etch rates it's 27 kJ/mol (30%) off for Si, Ge and their compounds, and 44 (54%) too low for metals' oxides. It orders only 24 of 35 clear pairs of films rightly, and wrongly makes nitride faster than silica in dilute HF, and Ge slower than Si in H₂O₂.", "A metal starts with at most four neighbours here, fewer than it has in many solids, and so may react far more easily than its film. Its levels include its uptake of water, which is taken to be fast, so they aren't like for like with a nonmetal's. It can take up only the case's own few waters, which it shares with any second metal, so it may still have too few."], "members": [{"member": "AlCl₂(H₂O)–NHAl(OH)₂(H₂O)", "note": "Binding first. The cluster's form has NH₂(Al)(Al) and OH(Al) in place of the named form's NH(Al)(Al) and OH₂(Al), since none was found that is clearly lower by ωB97M-V.", "ωB97M-V": 58.0, "PBE0-D3(BJ)": 49.7, "r²SCAN-D4": 51.4, "LC-ωPBE-D3(BJ)": 59.8, "ωB97M-V in C-PCM": 52.3}, {"member": "GaCl₂(H₂O)–NHGa(OH)₂(H₂O)", "note": "Binding first. The cluster's form has NH₂(Ga)(Ga) and OH(Ga) in place of the named form's NH(Ga)(Ga) and OH₂(Ga), since none was found that is clearly lower by ωB97M-V.", "ωB97M-V": 54.7, "PBE0-D3(BJ)": 57.0, "r²SCAN-D4": 51.7, "LC-ωPBE-D3(BJ)": 60.9, "ωB97M-V in C-PCM": 38.2}, {"member": "InCl₂(H₂O)–NHIn(OH)₂(H₂O)", "note": "Binding first. The cluster's form has NH₂(In)(In) and OH(In) in place of the named form's NH(In)(In) and OH₂(In), since none was found that is clearly lower by ωB97M-V.", "ωB97M-V": 70.5, "PBE0-D3(BJ)": 68.8, "r²SCAN-D4": 67.8, "LC-ωPBE-D3(BJ)": 73.7, "ωB97M-V in C-PCM": 73.1}, {"member": "ScCl₂(H₂O)–NHSc(OH)₂(H₂O)", "note": "Binding first. The cluster's form has NH₂(Sc)(Sc) and OH(Sc) in place of the named form's NH(Sc)(Sc) and OH₂(Sc), since none was found that is clearly lower by ωB97M-V.", "ωB97M-V": 63.3, "PBE0-D3(BJ)": 54.9, "r²SCAN-D4": 50.7, "LC-ωPBE-D3(BJ)": 59.1, "ωB97M-V in C-PCM": 75.5}], "agreement": {"margin": 4.0, "all methods": {"on_each_member's_sign": {"agree": 4, "disagree": 0}, "on_each_pair's_order": {"agree": 2, "disagree": 1, "too_close_to_tell": 3}}, "PBE0-D3(BJ) against ωB97M-V": {"on_each_member's_sign": {"agree": 4, "disagree": 0}, "on_each_pair's_order": {"agree": 4, "disagree": 0, "too_close_to_tell": 2}, "mean_difference": -4.03, "mean_absolute_difference_as_percent_of_the_mean_size": 8.4, "mean_absolute_difference_in_changes_between_members_as_percent_of_their_mean_size": 73.4}, "r²SCAN-D4 against ωB97M-V": {"on_each_member's_sign": {"agree": 4, "disagree": 0}, "on_each_pair's_order": {"agree": 3, "disagree": 0, "too_close_to_tell": 3}, "mean_difference": -6.22, "mean_absolute_difference_as_percent_of_the_mean_size": 10.1, "mean_absolute_difference_in_changes_between_members_as_percent_of_their_mean_size": 63.2}, "LC-ωPBE-D3(BJ) against ωB97M-V": {"on_each_member's_sign": {"agree": 4, "disagree": 0}, "on_each_pair's_order": {"agree": 3, "disagree": 0, "too_close_to_tell": 3}, "mean_difference": 1.75, "mean_absolute_difference_as_percent_of_the_mean_size": 6.2, "mean_absolute_difference_in_changes_between_members_as_percent_of_their_mean_size": 61.9}, "ωB97M-V in C-PCM against ωB97M-V": {"on_each_member's_sign": {"agree": 4, "disagree": 0}, "on_each_pair's_order": {"agree": 4, "disagree": 0, "too_close_to_tell": 2}, "mean_difference": -1.85, "mean_absolute_difference_as_percent_of_the_mean_size": 15.0, "mean_absolute_difference_in_changes_between_members_as_percent_of_their_mean_size": 179.1}}}, {"quantity": "the path's highest free energy above the separate reactants at 25 °C, in kJ/mol", "methods_and_checks": ["Each cluster is a free molecule, whose name gives the bond that breaks after a dash, or as atoms 1 and 2 of its SMILES, and one step's rate isn't a film's etch rate. The functionals' values are def2-TZVPD single points by PySCF 2.15.1, in SMD water unless another continuum is named, on B3LYP-D4's structures, which a learned potential proposed, and with B3LYP-D4's vibrations. Any CCSD(T) is Psi4 1.11's DLPNO, with MP2's correction to the basis limit and ωB97M-V's solvation. The separate reactants are the cluster alone, and the etchant with its waters, each at 1 mol/L but for water, which is pure. Every method's barrier is along the path whose top is the lowest found by ωB97M-V, though it may start from a minimum beside that path, and every method's highest free energy is on that same path, which needn't be the lowest by the other methods. These calculations missed their check against measurements. ωB97M-V's barriers are 13 kJ/mol (17%) off on average for molecules in water, and order 49 of 53 clearly different pairs rightly, but its differences are about as far off as the measured ones are large. Against films' etch rates it's 27 kJ/mol (30%) off for Si, Ge and their compounds, and 44 (54%) too low for metals' oxides. It orders only 24 of 35 clear pairs of films rightly, and wrongly makes nitride faster than silica in dilute HF, and Ge slower than Si in H₂O₂.", "A metal starts with at most four neighbours here, fewer than it has in many solids, and so may react far more easily than its film. Its levels include its uptake of water, which is taken to be fast, so they aren't like for like with a nonmetal's. It can take up only the case's own few waters, which it shares with any second metal, so it may still have too few."], "members": [{"member": "AlCl₂(H₂O)–NHAl(OH)₂(H₂O)", "ωB97M-V": 14.3, "PBE0-D3(BJ)": 11.9, "r²SCAN-D4": 2.7, "LC-ωPBE-D3(BJ)": 23.8, "ωB97M-V in C-PCM": -3.9}, {"member": "GaCl₂(H₂O)–NHGa(OH)₂(H₂O)", "ωB97M-V": 45.5, "PBE0-D3(BJ)": 48.6, "r²SCAN-D4": 37.2, "LC-ωPBE-D3(BJ)": 60.9, "ωB97M-V in C-PCM": 11.3}, {"member": "InCl₂(H₂O)–NHIn(OH)₂(H₂O)", "ωB97M-V": 33.8, "PBE0-D3(BJ)": 50.0, "r²SCAN-D4": 19.9, "LC-ωPBE-D3(BJ)": 52.4, "ωB97M-V in C-PCM": -8.8}, {"member": "ScCl₂(H₂O)–NHSc(OH)₂(H₂O)", "ωB97M-V": -56.6, "PBE0-D3(BJ)": -35.1, "r²SCAN-D4": -55.4, "LC-ωPBE-D3(BJ)": -44.8, "ωB97M-V in C-PCM": -93.1}], "agreement": {"margin": 4.0, "all methods": {"on_each_member's_sign": {"agree": 2, "disagree": 1, "too_close_to_tell": 1}, "on_each_pair's_order": {"agree": 4, "disagree": 1, "too_close_to_tell": 1}}, "PBE0-D3(BJ) against ωB97M-V": {"on_each_member's_sign": {"agree": 4, "disagree": 0}, "on_each_pair's_order": {"agree": 5, "disagree": 0, "too_close_to_tell": 1}, "mean_difference": 9.6, "mean_absolute_difference_as_percent_of_the_mean_size": 28.8, "mean_absolute_difference_in_changes_between_members_as_percent_of_their_mean_size": 26.0}, "r²SCAN-D4 against ωB97M-V": {"on_each_member's_sign": {"agree": 3, "disagree": 0, "too_close_to_tell": 1}, "on_each_pair's_order": {"agree": 6, "disagree": 0}, "mean_difference": -8.15, "mean_absolute_difference_as_percent_of_the_mean_size": 23.3, "mean_absolute_difference_in_changes_between_members_as_percent_of_their_mean_size": 14.9}, "LC-ωPBE-D3(BJ) against ωB97M-V": {"on_each_member's_sign": {"agree": 4, "disagree": 0}, "on_each_pair's_order": {"agree": 6, "disagree": 0}, "mean_difference": 13.8, "mean_absolute_difference_as_percent_of_the_mean_size": 36.8, "mean_absolute_difference_in_changes_between_members_as_percent_of_their_mean_size": 9.5}, "ωB97M-V in C-PCM against ωB97M-V": {"on_each_member's_sign": {"agree": 2, "disagree": 1, "too_close_to_tell": 1}, "on_each_pair's_order": {"agree": 5, "disagree": 1}, "mean_difference": -32.9, "mean_absolute_difference_as_percent_of_the_mean_size": 87.5, "mean_absolute_difference_in_changes_between_members_as_percent_of_their_mean_size": 23.2}}}]}